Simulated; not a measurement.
{"formula": "CaCm2S4", "space_group": "I-42d", "property": "orbital make-up of the electronic states", "method": {"name": "r²SCAN, with Löwdin's projections of the states", "program": "our DFT code", "known_error": "In our tests on 61 crystals, our DFT code and VASP agreed within 0.05 eV on a centre and 1 point on a share nine times in ten, but another choice of orbitals often changes a share by 10 to 60% of itself, and typically moves a centre by 0.1 eV, or by 0.3 for an early metal's d and 0.7 for a metal's p."}, "notes": ["Our DFT code projects the states on free atoms' orbitals, made orthogonal by Löwdin's method, and our own script averages over energy, so counts and shares are approximate.", "A shell's centre is the mean energy of the middle 80% of its filled states, over all its element's atoms, and its marks are the means around their 10% and 90% points. Its count includes its share of the bonds, so a formally empty shell has one too.", "Energies are from the valence-band top, and states are counted down to −12 eV, or −17 for Cm 6d and S 3p. A shell may have gaps between its marks, so its centre is a mean and needn't be a level. Weight in a distant band can pull a mark far out, and the centre too.", "In reality the 5f states of Cm are much changed by spin–orbit coupling and by correlation, which are left out, so their figures are only a rough guide.", "The shares of the highest filled and the lowest empty state are means over any states that are degenerate with them. Those within 0.3 eV can differ, since a flatter band nearby can outweigh that state.", "The rest of the states lies in shells that aren't named, such as most elements' outer s, or in no orbital, as between the atoms. Most metals' empty p shells aren't projected on, so their neighbours' counts and shares take in part of that weight.", "The empty d shell of Ca is projected on for the shares, and not for the counts.", "The d shells of Ca and Cm are wide enough to take in part of the neighbours' states, so their weight in the filled states can be too high.", "The remaining notes are on the crystal's structure and ground state.", "Nearly all the compounds of Cm from which the hull is built are copies of like elements' compounds, so a missing competing phase is likelier than usual.", "The gap in r²SCAN is typically 20 to 30% too narrow, by our tests.", "r²SCAN can choose the wrong magnetic order, or give one to a crystal that really has none."], "values": {"filled_shells": {"Cm 6d": {"electrons_per_atom": 1.9, "centre_eV": null, "lower_mark_eV": null, "upper_mark_eV": -1.1}, "Cm 5f": {"electrons_per_atom": 7.1, "centre_eV": -2.52, "lower_mark_eV": -3.0, "upper_mark_eV": -1.8}, "S 3p": {"electrons_per_atom": 4.8, "centre_eV": -2.2, "lower_mark_eV": -3.8, "upper_mark_eV": -0.7}}, "shares_within_0.3_eV_of_the_valence_band_top_percent": {"S 3p": 84, "Cm 5f": 10, "Cm 6d": 3, "Ca 3d": 2, "the rest": 2}, "shares_within_0.3_eV_of_the_conduction_band_bottom_percent": {"Cm 5f": 62, "Cm 6d": 25, "Ca 3d": 5, "S 3p": 3, "the rest": 4}, "shares_of_the_highest_filled_state_percent": {"S 3p": 89, "Cm 5f": 7, "Ca 3d": 1, "Cm 6d": 1, "the rest": 2}, "shares_of_the_lowest_empty_state_percent": {"Cm 6d": 43, "Cm 5f": 33, "Ca 3d": 13, "S 3p": 5, "the rest": 6}}, "structure": {"cell": {"a": 8.488, "c": 8.522}, "sites": [["Ca", "4a", 0, 0, 0], ["Cm", "8d", 0.3706, 0.25, 0.125], ["S", "16e", 0.0718, 0.1798, 0.3078]], "relaxed_in": "r²SCAN", "starting_structure": "a guess, made by putting other elements into another crystal's structure, with its cell estimated from like compounds, by learned potentials and a fit to DFT's volumes"}, "ground_state": {"method": "r²SCAN", "program": "our DFT code", "energy_above_hull_meV_per_atom": 18, "magnetic_order": "antiferromagnetic"}, "notes_on_the_results": {"notes": ["Part of Cm 6d lies far down, among the s bands, which pull its lower mark down to −11.9 eV, and can pull its centre too, which comes out at −3.97 eV, so neither is given as a value."]}, "run_times": {"this_property": ["Our DFT code, r²SCAN single point with density of states, 2 runs (14 atoms, 4×4×4 k-mesh, 9×9×9 k-mesh for the density of states, spin-polarised): 94 s to 1.8 min each on 16 vCPUs (Intel Xeon).", "Of these, the runs added for the analysis of the shells (methods run: r²SCAN) used 25 vCPU-minutes.", "Of these, the runs added for the analysis of the band edges (methods run: r²SCAN) used 29 vCPU-minutes.", "A calculation may also rest on runs that weren't added for it."]}}